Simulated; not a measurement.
{"series": "The 180° wall on (21-30), an IDB* with a kink every 2½ cells, whose step moves those kinks, in ZnO alloyed with Mg, in arrangement 1", "what_changes": "the share of its Zn that is replaced", "about": "These values are gathered from the members' own records, and the series may have further members that aren't given here. A pair of members is compared in the methods that have both. The methods disagree on it if two put it in opposite orders, each by more than any stated margin, and it's otherwise too close to tell if one is within that margin. Signs are counted likewise. A percentage is null where the mean size is within the margin. Agreement between methods doesn't show that they're right.", "quantities": [{"quantity": "the wall's energy, in mJ/m²", "methods_and_checks": ["Plane-wave PAW DFT at 0 K in the DFT code. The structures are r²SCAN+rVV10's, and the other methods are single points on those, scaled to their own lattices. No directly measured wall energy was found to check these against."], "members": [{"member": "8.3%", "r²SCAN+rVV10": 204.0, "r²SCAN": 185.0, "PBEsol": 179.0, "LDA": 206.0, "HSE06": 162.0}, {"member": "16.7%", "r²SCAN+rVV10": 200.0, "r²SCAN": 182.0, "PBEsol": 177.0, "LDA": 203.0, "HSE06": 160.0}, {"member": "25.0%", "r²SCAN+rVV10": 195.0, "r²SCAN": 178.0, "PBEsol": 173.0, "LDA": 198.0, "HSE06": 157.0}, {"member": "33.3%", "r²SCAN+rVV10": 190.0, "r²SCAN": 174.0, "PBEsol": 169.0, "LDA": 193.0, "HSE06": 154.0}, {"member": "41.7%", "r²SCAN+rVV10": 185.0, "r²SCAN": 170.0, "PBEsol": 165.0, "LDA": 188.0, "HSE06": 151.0}, {"member": "50.0%", "r²SCAN+rVV10": 182.0, "r²SCAN": 167.0, "PBEsol": 164.0, "LDA": 186.0, "HSE06": 150.0}], "agreement": {"margin": 10.0, "all methods": {"on_each_member's_sign": {"agree": 6, "disagree": 0}, "on_each_pair's_order": {"agree": 2, "disagree": 0, "too_close_to_tell": 13}}, "r²SCAN against r²SCAN+rVV10": {"on_each_member's_sign": {"agree": 6, "disagree": 0}, "on_each_pair's_order": {"agree": 6, "disagree": 0, "too_close_to_tell": 9}, "mean_difference": -16.7, "mean_absolute_difference_as_percent_of_the_mean_size": 8.7, "mean_absolute_difference_in_changes_between_members_as_percent_of_their_mean_size": 18.8}, "PBEsol against r²SCAN+rVV10": {"on_each_member's_sign": {"agree": 6, "disagree": 0}, "on_each_pair's_order": {"agree": 4, "disagree": 0, "too_close_to_tell": 11}, "mean_difference": -21.5, "mean_absolute_difference_as_percent_of_the_mean_size": 11.2, "mean_absolute_difference_in_changes_between_members_as_percent_of_their_mean_size": 28.1}, "LDA against r²SCAN+rVV10": {"on_each_member's_sign": {"agree": 6, "disagree": 0}, "on_each_pair's_order": {"agree": 6, "disagree": 0, "too_close_to_tell": 9}, "mean_difference": 3.0, "mean_absolute_difference_as_percent_of_the_mean_size": 1.6, "mean_absolute_difference_in_changes_between_members_as_percent_of_their_mean_size": 6.2}, "HSE06 against r²SCAN+rVV10": {"on_each_member's_sign": {"agree": 6, "disagree": 0}, "on_each_pair's_order": {"agree": 2, "disagree": 0, "too_close_to_tell": 13}, "mean_difference": -37.0, "mean_absolute_difference_as_percent_of_the_mean_size": 19.2, "mean_absolute_difference_in_changes_between_members_as_percent_of_their_mean_size": 43.8}}}]}